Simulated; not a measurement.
{"formula": "GdHAt2", "space_group": "P6_3/mmc", "property": "effective masses", "method": {"name": "r²SCAN+rVV10 without spin–orbit coupling or phonons, as the bare bands' conductivity masses, averaged over each edge's carriers at 300 K", "program": "The DFT code and BoltzTraP2 26.3.1", "known_error": "We have no test on magnets or on bands as narrow as its electrons', whose masses depend strongly on the functional, and whose real carriers often hop as small polarons."}, "notes": ["A carrier's mass is the harmonic mean over directions.", "The distance to the next band is the least at one k-point, among the states within 0.1 eV of the edge.", "The masses are averaged over magnetic domains.", "Spin–orbit coupling on its heavy atoms can change the masses markedly.", "The moments are held in their order, which a real crystal may have lost at 300 K. Another order, even of nearly the same energy, can halve or double a heavy mass.", "Values are capped at 50 mₑ. A heavier mass is only rough, and the interpolation's noise can make it far too light.", "The magnetic cell is 4 times as large as the crystal's primitive cell. That folds the bands, so the next band can be the same one, brought from another wavevector.", "The remaining notes are on the crystal's structure and ground state.", "Nearly all the compounds of At from which the hull is built are copies of like elements' compounds, so a missing competing phase is likelier than usual.", "Spin–orbit coupling, left out unless a result names it, is strong in At. In our r²SCAN tests it raised four astatides' formation energies by 0.2 eV per At atom, lowered KAtF₄'s by as much, and narrowed the astatides' gaps by up to 0.9 eV.", "The gap in r²SCAN+rVV10 is typically 20 to 30% too narrow, by our tests.", "With spin–orbit coupling a gap in r²SCAN+rVV10 is usually too narrow, so it needn't be nearer the real one than the gap without.", "r²SCAN+rVV10 can choose the wrong magnetic order, or give one to a crystal that really has none."], "caution": "Some of these results are doubtful; see the notes after them.", "structure": {"cell": {"a": 4.085, "c": 15.925}, "sites": [["Gd", "2b", 0, 0, 0.25], ["H", "2c", "1/3", "2/3", 0.25], ["At", "4f", "1/3", "2/3", 0.6109]], "relaxed_in": "r²SCAN+rVV10", "starting_structure": "a guess, made by putting other elements into another crystal's structure, with its cell estimated from like compounds, by learned potentials and a fit to DFT's volumes"}, "values": {"electron_mass_mₑ": "over 50", "electron_masses_by_direction_mₑ": {"in the ab plane": "over 50", "along c": "over 50"}, "electron_density_of_states_mass_mₑ": 31, "effective_density_of_conduction_states_at_300_K_per_cm3": 4.3e+21, "distance_to_the_next_conduction_band_of_its_spin_eV": 0.0, "hole_mass_mₑ": 1.0, "hole_masses_by_direction_mₑ": {"in the ab plane": 1.1, "along c": 0.96}, "hole_density_of_states_mass_mₑ": 1.8, "effective_density_of_valence_states_at_300_K_per_cm3": 6.1e+19, "distance_to_the_next_valence_band_of_its_spin_eV": 0.05}, "ground_state": {"method": "r²SCAN+rVV10", "program": "dft", "energy_above_hull_meV_per_atom": 0, "magnetic_order": "antiferromagnetic"}, "notes_on_the_results": {"notes": ["Electrons: 120 mₑ in the ab plane and 100 along c, with a harmonic mean of 110. Their density-of-states mass, with all bands and valleys, is 30.8 mₑ. Two bands of one spin meet at the edge, to within 5 meV.", "HSE06 puts a band edge in another valley, so the masses may differ from these.", "The conduction bottom is probably gadolinium's empty 4f level, as it chiefly was in 161 of the 162 similar crystals with such heavy electrons whose edges we analysed. The electrons' masses then depend strongly on where that level falls, and in one repeat a second code's was nearly three times as heavy.", "A check of the slopes at some points suggests that the interpolation makes the electrons about 10% too heavy.", "The remaining notes are on the crystal's structure and ground state.", "The ground state's band edges weren't searched for again with spin–orbit coupling, so its gap with that may be too wide."]}, "run_times": {"this_property": ["r²SCAN+rVV10 single point with band energies, 9 runs (32 atoms, 108 k-points, spin-polarised): from 2.5 min (bands at 1 k-point) to 17 min (bands at 160 k-points) on 16 vCPUs, summing to 80 min.", "BoltzTraP2, band interpolation and Boltzmann transport (32 atoms, 76 bands, 326 irreducible k-points): 10 s on 4 vCPUs (AMD EPYC).", "Together these used 21 vCPU-hours."]}}